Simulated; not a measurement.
{"series": "Wet etching by OH⁻, with no further water molecules: Si–OSiH₃, with F or OSiH₃ on the centre", "what_changes": "the number of OSiH₃ groups on the centre", "about": "These values are gathered from the members' own records, and the series may have further members that aren't given here. A pair of members is compared in the methods that have both. The methods disagree on it if two put it in opposite orders, each by more than any stated margin, and it's otherwise too close to tell if one is within that margin. Signs are counted likewise. A percentage is null where the mean size is within the margin. Agreement between methods doesn't show that they're right.", "quantities": [{"quantity": "the free-energy barrier at 25 °C, in kJ/mol, as the largest rise from the separate reactants, their complex or an intermediate", "methods_and_checks": ["Each cluster is a free molecule, whose name gives the bond that breaks after a dash, or as atoms 1 and 2 of its SMILES, and one step's rate isn't a film's etch rate. The functionals' values are def2-TZVPD single points by PySCF 2.15.1, in SMD water unless another continuum is named, on B3LYP-D4's structures, which a learned potential proposed, and with B3LYP-D4's vibrations. Any CCSD(T) is Psi4 1.11's DLPNO, with MP2's correction to the basis limit and ωB97M-V's solvation. The separate reactants are the cluster alone, and the etchant with its waters, each at 1 mol/L but for water, which is pure. Every method's barrier is along the path whose top is the lowest found by ωB97M-V, though it may start from a minimum beside that path, and every method's highest free energy is on that same path, which needn't be the lowest by the other methods. These calculations missed their check against measurements. ωB97M-V's barriers are 13 kJ/mol (17%) off on average for molecules in water, and order 49 of 53 clearly different pairs rightly, but its differences are about as far off as the measured ones are large. Against films' etch rates it's 27 kJ/mol (30%) off for Si, Ge and their compounds, and 44 (54%) too low for metals' oxides. It orders only 24 of 35 clear pairs of films rightly, and wrongly makes nitride faster than silica in dilute HF, and Ge slower than Si in H₂O₂.", "The continuum alone hydrates a small ion too weakly, so with few waters the separate reactants lie too high, by tens of kJ/mol where there are none, and the levels above them are too low. The barrier can still be much higher, with so little water to carry a proton or hydrate the group that leaves.", "Water's own path also runs in such a bath, so a barrier above water's doesn't mean that this etchant slows the step."], "members": [{"member": "SiF₃–OSiH₃", "note": "Associative.", "ωB97M-V": 92.7, "PBE0-D3(BJ)": 87.6, "r²SCAN-D4": 85.0, "LC-ωPBE-D3(BJ)": 97.8, "CCSD(T)": 90.9, "ωB97M-V in C-PCM": 94.2}, {"member": "Si(OSiH₃)F₂–OSiH₃", "note": "Associative.", "ωB97M-V": 71.7, "PBE0-D3(BJ)": 67.6, "r²SCAN-D4": 67.0, "LC-ωPBE-D3(BJ)": 75.9, "CCSD(T)": 69.9, "ωB97M-V in C-PCM": 69.7}], "agreement": {"margin": 4.0, "all methods": {"on_each_member's_sign": {"agree": 2, "disagree": 0}, "on_each_pair's_order": {"agree": 1, "disagree": 0}}, "PBE0-D3(BJ) against ωB97M-V": {"on_each_member's_sign": {"agree": 2, "disagree": 0}, "on_each_pair's_order": {"agree": 1, "disagree": 0}, "mean_difference": -4.6, "mean_absolute_difference_as_percent_of_the_mean_size": 5.6, "mean_absolute_difference_in_changes_between_members_as_percent_of_their_mean_size": 4.8}, "r²SCAN-D4 against ωB97M-V": {"on_each_member's_sign": {"agree": 2, "disagree": 0}, "on_each_pair's_order": {"agree": 1, "disagree": 0}, "mean_difference": -6.2, "mean_absolute_difference_as_percent_of_the_mean_size": 7.5, "mean_absolute_difference_in_changes_between_members_as_percent_of_their_mean_size": 14.3}, "LC-ωPBE-D3(BJ) against ωB97M-V": {"on_each_member's_sign": {"agree": 2, "disagree": 0}, "on_each_pair's_order": {"agree": 1, "disagree": 0}, "mean_difference": 4.65, "mean_absolute_difference_as_percent_of_the_mean_size": 5.7, "mean_absolute_difference_in_changes_between_members_as_percent_of_their_mean_size": 4.3}, "CCSD(T) against ωB97M-V": {"on_each_member's_sign": {"agree": 2, "disagree": 0}, "on_each_pair's_order": {"agree": 1, "disagree": 0}, "mean_difference": -1.8, "mean_absolute_difference_as_percent_of_the_mean_size": 2.2, "mean_absolute_difference_in_changes_between_members_as_percent_of_their_mean_size": 0.0}, "ωB97M-V in C-PCM against ωB97M-V": {"on_each_member's_sign": {"agree": 2, "disagree": 0}, "on_each_pair's_order": {"agree": 1, "disagree": 0}, "mean_difference": -0.25, "mean_absolute_difference_as_percent_of_the_mean_size": 2.1, "mean_absolute_difference_in_changes_between_members_as_percent_of_their_mean_size": 16.7}}}, {"quantity": "the path's highest free energy above the separate reactants at 25 °C, in kJ/mol", "methods_and_checks": ["Each cluster is a free molecule, whose name gives the bond that breaks after a dash, or as atoms 1 and 2 of its SMILES, and one step's rate isn't a film's etch rate. The functionals' values are def2-TZVPD single points by PySCF 2.15.1, in SMD water unless another continuum is named, on B3LYP-D4's structures, which a learned potential proposed, and with B3LYP-D4's vibrations. Any CCSD(T) is Psi4 1.11's DLPNO, with MP2's correction to the basis limit and ωB97M-V's solvation. The separate reactants are the cluster alone, and the etchant with its waters, each at 1 mol/L but for water, which is pure. Every method's barrier is along the path whose top is the lowest found by ωB97M-V, though it may start from a minimum beside that path, and every method's highest free energy is on that same path, which needn't be the lowest by the other methods. These calculations missed their check against measurements. ωB97M-V's barriers are 13 kJ/mol (17%) off on average for molecules in water, and order 49 of 53 clearly different pairs rightly, but its differences are about as far off as the measured ones are large. Against films' etch rates it's 27 kJ/mol (30%) off for Si, Ge and their compounds, and 44 (54%) too low for metals' oxides. It orders only 24 of 35 clear pairs of films rightly, and wrongly makes nitride faster than silica in dilute HF, and Ge slower than Si in H₂O₂.", "The continuum alone hydrates a small ion too weakly, so with few waters the separate reactants lie too high, by tens of kJ/mol where there are none, and the levels above them are too low. The barrier can still be much higher, with so little water to carry a proton or hydrate the group that leaves.", "Water's own path also runs in such a bath, so a barrier above water's doesn't mean that this etchant slows the step."], "members": [{"member": "SiF₃–OSiH₃", "ωB97M-V": 17.8, "PBE0-D3(BJ)": 20.7, "r²SCAN-D4": 14.8, "LC-ωPBE-D3(BJ)": 22.5, "CCSD(T)": 20.6, "ωB97M-V in C-PCM": 17.0}, {"member": "Si(OSiH₃)F₂–OSiH₃", "ωB97M-V": 37.2, "PBE0-D3(BJ)": 41.5, "r²SCAN-D4": 34.0, "LC-ωPBE-D3(BJ)": 44.2, "CCSD(T)": 42.8, "ωB97M-V in C-PCM": 33.8}], "agreement": {"margin": 4.0, "all methods": {"on_each_member's_sign": {"agree": 2, "disagree": 0}, "on_each_pair's_order": {"agree": 1, "disagree": 0}}, "PBE0-D3(BJ) against ωB97M-V": {"on_each_member's_sign": {"agree": 2, "disagree": 0}, "on_each_pair's_order": {"agree": 1, "disagree": 0}, "mean_difference": 3.6, "mean_absolute_difference_as_percent_of_the_mean_size": 13.1, "mean_absolute_difference_in_changes_between_members_as_percent_of_their_mean_size": 7.2}, "r²SCAN-D4 against ωB97M-V": {"on_each_member's_sign": {"agree": 2, "disagree": 0}, "on_each_pair's_order": {"agree": 1, "disagree": 0}, "mean_difference": -3.1, "mean_absolute_difference_as_percent_of_the_mean_size": 11.3, "mean_absolute_difference_in_changes_between_members_as_percent_of_their_mean_size": 1.0}, "LC-ωPBE-D3(BJ) against ωB97M-V": {"on_each_member's_sign": {"agree": 2, "disagree": 0}, "on_each_pair's_order": {"agree": 1, "disagree": 0}, "mean_difference": 5.85, "mean_absolute_difference_as_percent_of_the_mean_size": 21.3, "mean_absolute_difference_in_changes_between_members_as_percent_of_their_mean_size": 11.9}, "CCSD(T) against ωB97M-V": {"on_each_member's_sign": {"agree": 2, "disagree": 0}, "on_each_pair's_order": {"agree": 1, "disagree": 0}, "mean_difference": 4.2, "mean_absolute_difference_as_percent_of_the_mean_size": 15.3, "mean_absolute_difference_in_changes_between_members_as_percent_of_their_mean_size": 14.4}, "ωB97M-V in C-PCM against ωB97M-V": {"on_each_member's_sign": {"agree": 2, "disagree": 0}, "on_each_pair's_order": {"agree": 1, "disagree": 0}, "mean_difference": -2.1, "mean_absolute_difference_as_percent_of_the_mean_size": 7.6, "mean_absolute_difference_in_changes_between_members_as_percent_of_their_mean_size": 13.4}}}]}